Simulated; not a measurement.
{"formula": "Pa2N3Cl", "space_group": "C2/m", "property": "Bader charges", "method": {"name": "r²SCAN+rVV10, with Bader's analysis of the density", "program": "our DFT code", "known_error": "In our tests on over 100 crystals, our DFT code's and VASP's mean charges of an element differed by 0.01 e in the median, and by about 0.3 e at most, in perchlorates, where our DFT code's match a calculation with all the electrons."}, "notes": ["Sites are numbered by element in the order of the structure's list, and are given only where an element's atoms differ by 0.05 e or more.", "A Bader charge is not an oxidation state: in a salt it's usually smaller, and in an alloy it also counts how the atoms share the space.", "Our own script averages the atoms' charges, and gives any maximum of the density on a bond between two like atoms of a non-metal or metalloid to those atoms.", "The values leave out spin–orbit coupling.", "The remaining notes are on the crystal's structure and ground state.", "Few compounds of Pa have been made, so a missing competing phase is likelier than usual.", "The gap in r²SCAN+rVV10 is typically 20 to 30% too narrow, by our tests."], "caution": "The crystal's structure or ground state is in some doubt; see the notes after the results.", "values": {"mean_charges_e": {"Pa": 2.61, "N": -1.5, "Cl": -0.72}, "charges_of_unlike_sites_e": {"N1": -1.44, "N2": -1.54, "N3": -1.52}, "mean_basin_volumes_Å3": {"Pa": 17.1, "N": 13.8, "Cl": 28.1}}, "structure": {"cell": {"a": 16.311, "b": 3.851, "c": 6.604, "beta": 92.27}, "sites": [["Pa", "4i", 0.159, 0, 0.4258], ["Pa", "4i", 0.3393, 0, 0.114], ["N", "4i", 0.12, 0, 0.7372], ["N", "4i", 0.2014, 0, 0.1042], ["N", "4i", 0.3009, 0, 0.4491], ["Cl", "4i", 0.4542, 0, 0.7671]], "relaxed_in": "r²SCAN+rVV10", "starting_structure": "a guess, made by putting other elements into another crystal's structure, and relaxing or resizing it with learned potentials"}, "ground_state": {"method": "r²SCAN+rVV10", "program": "our DFT code", "energy_above_hull_meV_per_atom": 0, "magnetic_order": "none"}, "notes_on_the_results": {"notes": ["The remaining notes are on the crystal's structure and ground state.", "The crystal's strongest bonds, judged by their lengths, formed layers before its relaxation, and now form a three-dimensional network."]}, "run_times": {"this_property": ["Our DFT code, r²SCAN+rVV10 single point with Bader charges (12 atoms, 200 k-points): 12 s on 16 vCPUs (AMD EPYC)."]}}